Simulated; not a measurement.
{"material": "Fddd Ag₂SeO₄(001) on Pm-3m Na₃OCl(100)", "family": "junctions of semiconductors and insulators", "design": {"substrate": "Na3OCl", "film": "Ag2SeO4", "fit": 1}, "method": "One abrupt interface between two stoichiometric slabs in vacuum, at 0 K, with the film strained to the substrate. Indices are on the axes of each space group's standard setting. Each crystal was relaxed beforehand in r²SCAN+rVV10 in VASP. The learned potential PET-MAD ranked its faces and endings, and with D3 chose the arrangement, and but for magnetic metals and some other magnets set the film's thinning and inner displacements and each slab's far face, which DFT holds as they are. r²SCAN+rVV10 in our DFT code (PAW, 480 eV, dipole correction) relaxed up to 6 Å on each side of the interface, and the same atoms of each slab alone, for up to three pairs of endings. The values are those of the pair with the highest work of separation less the cost of its two cuts, which is the potential's less what the bare slabs gain in DFT. Band edges are those of the unstrained bulk crystals in HSE06, plus any spin–orbit shift from r²SCAN in VASP, lined up by the atoms' potentials in each slab's middle, and followed to the interface along any field there.", "check_against_measurements": {"summary": "The valence offsets were compared with published measurements on 103 pairs, whatever face was measured, and the conduction offsets on 40, many of them derived from measured gaps. They were 0.91 and 0.93 eV off (root mean square). Half of the valence offsets were within 0.38 eV, but 19 missed by over 1 eV, and the worst by 3.9 eV. Sorted afterwards, those with a face that is said to be made neutral by a partly filled plane, or with a warning of a field, did no better than predicting no change, and those with a gap of over 6 eV were about 1.2 eV off. The work and the dipole are unchecked. About a fifth of the library was added after this comparison: most of its magnets, ordered alloys and semimetals, every crystal of over 24 atoms, and those with Pr, Nd or a noble gas.", "properties": {"valence offset": {"bar": "missed, with a mean error in a change of 0.92 eV, against a bar of 0.35 and 1.76 for predicting no change", "least_change_taken_as_resolved": "0.95 eV"}, "conduction offset": {"bar": "missed, with a mean error in a change of 0.70 eV, against a bar of 0.35 and 1.42 for predicting no change", "least_change_taken_as_resolved": "0.95 eV"}}}, "known_limit": "Our DFT code often warns that a k-mesh, which is shifted off Γ, lacks the crystal's symmetry. For 107 bulk crystals with that warning, the HSE06 gaps were within 0.1 eV of VASP's. Its effect on the slabs is untested.", "warnings": ["Nothing tests how far the two crystals would react in time, or whether this interface could be grown. Other faces, endings or oxygen contents can give very different values."], "caution": "Some of these results are doubtful; see the notes after them.", "substrate": {"formula": "Na3OCl", "space_group": "Pm-3m", "lattice_lengths_A": [4.433, 4.433, 4.433], "face": "(100)", "cells_in_the_ending": 1, "outer_planes_before_relaxing": "Na₂O, NaCl at 2.2 Å", "on_the_relaxed_bare_face": "each element's outermost atom lies at a depth of 0.0 Å for Na, 0.0 Å for O and 2.2 Å for Cl", "hse06_gap_eV": 3.66, "r2scan_rvv10_gap_without_spin_orbit_coupling_eV": 2.75, "spin_orbit_coupling_included": false, "bare_ionisation_energy_eV": 5.35, "bare_electron_affinity_eV": 1.69}, "film": {"formula": "Ag2SeO4", "space_group": "Fddd", "lattice_lengths_A": [5.957, 10.39, 12.924], "face": "(001)", "cells_in_the_ending": 1, "outer_planes_before_relaxing": "O₂, Ag₂Se at 1.0 Å, O₂ at 1.9 Å", "on_the_relaxed_bare_face": "each element's outermost atom lies at a depth of 0.0 Å for O, 0.8 Å for Ag and 0.9 Å for Se", "note": "The lattice lengths are the unstrained crystal's, and the bare levels the strained film's.", "hse06_gap_eV": 2.03, "r2scan_rvv10_gap_without_spin_orbit_coupling_eV": 0.72, "spin_orbit_coupling_included": true, "bare_ionisation_energy_eV": 6.85, "bare_electron_affinity_eV": 4.81}, "fit": "3 cells of Ag₂SeO₄(001) on 5 of Na₃OCl(100), with [110] along [011], in 98.2 Å² and 272 atoms; the film is strained by +4.7% and +1.1% in the plane and −2.5% along its normal", "values": {"valence_offset_eV": -0.27, "conduction_offset_eV": -1.9, "work_of_separation_J_per_m2": 1.18, "shortest_distance_across_A": 1.84, "interface_dipole_eV": 1.22, "alignment": "staggered (type II), with the lower conduction edge in Ag₂SeO₄ and the higher valence edge in Na₃OCl"}, "standard_errors": {}, "definitions": {"valence_offset_eV": "The film's valence edge less the substrate's.", "conduction_offset_eV": "The film's conduction edge less the substrate's.", "work_of_separation_J_per_m2": "The energy to part the interface into two relaxed slabs, with the film still strained.", "shortest_distance_across_A": "The shortest distance between an atom of the substrate and one of the film.", "interface_dipole_eV": "How far joining raises the film's levels against the substrate's, from where a common vacuum level puts them."}, "search": ["the learned potential PET-MAD, with D3's dispersion, relaxed 32 placings of 2 pairs of endings, and has a work of separation of 1.29 J/m² for this one", "Na₃OCl ends, before relaxing and in one cell of its face, in Na₂O, NaCl at 2.2 Å", "Ag₂SeO₄ ends, before relaxing and in one cell of its face, in O₂, Ag₂Se at 1.0 Å, O₂ at 1.9 Å"], "other_endings": ["in the same DFT with Na₃OCl ending in NaCl, Na₂O at 2.2 Å, which ranks 0.58 J/m² behind: valence offset −0.58 eV, conduction offset −2.21 eV, dipole +1.68 eV and work of separation 0.59 J/m², with a bare ionisation energy of 4.58 eV for Na₃OCl and O–Na nearest across (its joined cell's furthest atom, of Cl, moved 1.17 Å; less sure, for a rearranged bare slab)"], "bonding": "shortest distance across 1.84 Å (Se–O, the film's atom first); contacts within 1.17 times their covalent radii and 0.7 Å of both atoms' shortest: Se–O 1.0 per nm² at 1.84 Å, Ag–O 3.1 per nm² at 2.18–2.21 Å, O–Na 17.3 per nm² at 2.29–2.61 Å, Ag–Na 2.0 per nm² at 2.82–2.83 Å, Se–Na 3.1 per nm² at 2.93–3.03 Å", "structure": {"cell_A": [[4.433, 4.433, 0.0], [-13.298, 8.865, 0.0], [0.0, 0.0, 56.0]], "symbols": "Na Cl Na Na O Na Cl Na Na O Na Cl Na Na O Na Cl Na Na O Na Cl Na Na O Na Cl Na Na O Na Cl Na Na O Na Cl Na Na O Na Cl Na Na O Na Cl Na Na O Na Cl Na Na O Na Cl Na Na O Na Cl Na Na O Na Cl Na Na O Na Cl Na Na O Na Cl Na Na O Na Cl Na Na O Na Cl Na Na O Na Cl Na Na O Na Cl Na Na O Na Cl Na Na O Na Cl Na Na O Na Cl Na Na O Na Cl Na Na O Na Cl Na Na O O O Ag Ag Se O O O O Ag Ag Se O O O O Ag Ag Se O O O O Ag Ag Se O O O O Ag Ag Se O O O O Ag Ag Se O O O O Ag Ag Se O O O O Ag Ag Se O O O O Ag Ag Se O O O O Ag Ag Se O O O O Ag Ag Se O O O O Ag Ag Se O O O O Ag Ag Se O O O O Ag Ag Se O O O O Ag Ag Se O O O O Ag Ag Se O O O O Ag Ag Se O O O O Ag Ag Se O O O O Ag Ag Se O O O O Ag Ag Se O O O O Ag Ag Se O O", "substrate_atoms": 125, "positions_from_the_learned_potential_A": [[-6.65, 11.08, 6.86], [-8.87, 8.87, 6.97], [-8.87, 11.09, 9.06], [-6.66, 8.87, 9.06], [-6.65, 11.08, 9.04], [-6.65, 11.08, 11.26], [-8.87, 8.87, 11.27], [-8.87, 11.08, 13.47], [-6.65, 8.87, 13.47], [-6.65, 11.08, 13.47], [-6.65, 11.08, 15.69], [-8.87, 8.87, 15.69], [-8.87, 11.08, 17.91], [-6.65, 8.87, 17.91], [-6.65, 11.08, 17.91], [-6.65, 11.08, 20.12], [-8.87, 8.87, 20.12], [-8.87, 11.08, 22.34], [-6.65, 8.87, 22.34], [-6.65, 11.08, 22.34], [-6.81, 11.13, 24.64], [-8.82, 8.89, 24.37], [-8.81, 11.31, 27.41], [-6.34, 8.9, 26.87], [-6.58, 11.22, 26.91], [-2.22, 6.65, 6.86], [-4.44, 4.43, 6.97], [-4.43, 6.65, 9.06], [-2.23, 4.43, 9.06], [-2.22, 6.65, 9.04], [-2.22, 6.64, 11.26], [-4.44, 4.44, 11.27], [-4.43, 6.65, 13.47], [-2.22, 4.43, 13.47], [-2.22, 6.65, 13.47], [-2.22, 6.65, 15.69], [-4.43, 4.43, 15.69], [-4.43, 6.65, 17.91], [-2.22, 4.43, 17.91], [-2.22, 6.65, 17.91], [-2.22, 6.65, 20.12], [-4.43, 4.43, 20.12], [-4.43, 6.65, 22.34], [-2.22, 4.43, 22.34], [-2.22, 6.65, 22.34], [-2.22, 6.13, 24.58], [-4.52, 4.5, 24.35], [-4.44, 6.16, 26.83], [-2.61, 3.99, 27.91], [-2.16, 6.32, 26.91], [-6.65, 6.65, 6.86], [-4.44, 8.87, 6.97], [-8.87, 6.65, 9.06], [-2.23, 8.87, 9.06], [-6.65, 6.65, 9.04], [-6.65, 6.64, 11.26], [-4.44, 8.87, 11.27], [-8.87, 6.65, 13.47], [-2.22, 8.87, 13.47], [-6.65, 6.65, 13.47], [-6.65, 6.65, 15.69], [-4.43, 8.87, 15.69], [-8.87, 6.65, 17.91], [-2.22, 8.87, 17.91], [-6.65, 6.65, 17.91], [-6.65, 6.65, 20.12], [-4.43, 8.87, 20.12], [-8.87, 6.65, 22.34], [-2.22, 8.87, 22.34], [-6.65, 6.65, 22.34], [-6.58, 6.89, 24.49], [-4.56, 8.93, 24.43], [-8.81, 7.05, 26.68], [-2.4, 8.89, 26.15], [-6.62, 6.61, 26.64], [2.22, 2.22, 6.86], [4.42, 4.43, 6.97], [-0.0, 2.22, 9.06], [-11.09, 8.87, 9.06], [2.22, 2.22, 9.04], [-11.09, 11.08, 11.26], [-0.0, 0.01, 11.27], [-0.0, 2.22, 13.47], [-11.08, 8.87, 13.47], [2.22, 2.22, 13.47], [2.22, 2.22, 15.69], [0.0, 0.0, 15.69], [-0.0, 2.22, 17.91], [-11.08, 8.87, 17.91], [2.22, 2.22, 17.91], [2.22, 2.22, 20.12], [0.0, 0.0, 20.12], [-0.0, 2.22, 22.34], [-11.08, 8.87, 22.34], [2.22, 2.22, 22.34], [-10.95, 11.16, 24.66], [-13.26, 8.84, 24.45], [-0.06, 2.53, 26.82], [-11.15, 9.07, 27.01], [2.22, 2.41, 26.99], [-2.22, 2.22, 6.86], [-0.01, 4.43, 6.97], [-0.0, 6.65, 9.06], [2.2, 4.43, 9.06], [-2.22, 2.22, 9.04], [-2.22, 2.21, 11.26], [-0.0, 4.44, 11.27], [-0.0, 6.65, 13.47], [2.22, 4.43, 13.47], [-2.22, 2.22, 13.47], [-2.22, 2.22, 15.69], [-0.0, 4.43, 15.69], [-0.0, 6.65, 17.91], [2.22, 4.43, 17.91], [-2.22, 2.22, 17.91], [-2.22, 2.22, 20.12], [-0.0, 4.43, 20.12], [-0.0, 6.65, 22.34], [2.22, 4.43, 22.34], [-2.22, 2.22, 22.34], [-2.03, 2.26, 24.48], [0.02, 4.41, 24.33], [0.05, 6.49, 26.42], [2.49, 4.57, 26.92], [-2.27, 2.24, 26.57], [-2.27, 3.17, 49.14], [-0.6, 5.43, 49.14], [1.74, 5.31, 48.18], [-4.61, 3.3, 48.18], [-1.43, 4.3, 48.26], [-6.18, 5.0, 47.33], [3.32, 3.6, 47.33], [-0.44, 7.15, 45.91], [2.0, 5.88, 45.92], [3.5, 4.04, 45.05], [-6.37, 4.56, 45.05], [0.78, 6.51, 44.99], [-2.95, 3.27, 44.06], [0.08, 5.33, 44.06], [3.04, 4.58, 42.8], [-5.91, 4.01, 42.81], [-3.39, 3.75, 41.85], [0.52, 4.84, 41.85], [-2.17, 7.25, 41.87], [-0.96, 6.66, 40.9], [-1.91, 1.94, 40.9], [0.31, 4.15, 39.66], [-3.18, 4.44, 39.66], [-1.69, 2.62, 38.71], [-1.17, 5.97, 38.71], [1.52, 3.56, 38.69], [2.22, 4.75, 37.75], [-5.09, 3.85, 37.76], [-2.13, 3.11, 36.5], [-0.73, 5.48, 36.51], [1.78, 5.23, 35.55], [-4.65, 3.36, 35.55], [-1.43, 4.3, 35.56], [-6.13, 5.19, 34.59], [3.26, 3.41, 34.6], [-0.43, 7.11, 33.36], [1.99, 5.92, 33.36], [3.47, 3.94, 32.32], [-6.38, 4.4, 32.34], [0.76, 6.45, 32.41], [-3.08, 3.13, 31.33], [-0.02, 5.18, 31.66], [2.17, 4.92, 29.62], [-2.03, 8.44, 29.91], [-4.33, 4.96, 30.38], [-0.02, 5.17, 29.33], [-2.11, 7.36, 28.44], [-5.12, 3.69, 27.82], [-0.9, 2.91, 28.99], [-9.66, 10.56, 49.14], [-12.42, 8.39, 49.14], [-10.08, 8.26, 48.18], [1.3, 1.82, 48.18], [-8.82, 11.69, 48.26], [-0.27, 3.53, 47.33], [-8.51, 6.55, 47.33], [1.04, 1.24, 45.91], [-9.82, 8.83, 45.92], [-8.32, 6.99, 45.05], [-0.46, 3.08, 45.05], [-11.04, 9.47, 44.99], [-10.34, 10.66, 44.06], [-11.74, 8.28, 44.06], [-8.78, 7.54, 42.8], [0.01, 2.53, 42.81], [-10.78, 11.14, 41.85], [-11.3, 7.79, 41.85], [-0.69, 1.34, 41.87], [0.52, 0.75, 40.9], [-9.29, 9.32, 40.9], [-7.08, 11.54, 39.66], [2.73, 2.96, 39.66], [-9.08, 10.01, 38.71], [-13.0, 8.93, 38.71], [-5.87, 10.95, 38.69], [-9.6, 7.7, 37.75], [0.82, 2.37, 37.76], [-9.52, 10.49, 36.5], [-12.55, 8.44, 36.51], [-10.04, 8.19, 35.55], [1.26, 1.88, 35.55], [-8.82, 11.69, 35.56], [-0.22, 3.71, 34.59], [-8.56, 6.37, 34.6], [1.05, 1.2, 33.36], [-9.83, 8.87, 33.36], [-8.32, 7.17, 32.47], [-0.43, 2.96, 32.43], [-11.07, 9.42, 32.38], [-10.51, 10.67, 31.41], [-11.56, 8.12, 31.48], [-8.81, 7.67, 30.25], [-0.02, 1.27, 30.85], [2.22, 2.26, 29.21], [-6.4, 11.61, 29.1], [-0.82, 1.31, 29.41], [0.01, 0.46, 28.23], [-8.8, 9.0, 27.89], [-3.75, 9.08, 49.14], [-6.51, 6.91, 49.14], [-4.17, 6.78, 48.18], [-6.09, 9.21, 48.18], [-7.34, 5.78, 48.26], [-7.66, 10.91, 47.33], [-2.6, 5.08, 47.33], [-6.35, 8.63, 45.91], [-3.91, 7.36, 45.92], [-2.41, 5.51, 45.05], [-7.85, 10.47, 45.05], [-5.13, 7.99, 44.99], [-4.43, 9.18, 44.06], [-5.83, 6.8, 44.06], [-2.87, 6.06, 42.8], [-7.38, 9.92, 42.81], [-4.87, 9.66, 41.85], [-5.39, 6.32, 41.85], [-8.08, 8.73, 41.87], [-6.87, 8.14, 40.9], [-3.38, 7.85, 40.9], [-5.6, 5.63, 39.66], [-4.66, 10.35, 39.66], [-3.17, 8.53, 38.71], [-7.09, 7.45, 38.71], [-4.39, 5.04, 38.69], [-3.69, 6.22, 37.75], [-6.57, 9.76, 37.76], [-3.61, 9.02, 36.5], [-6.64, 6.96, 36.51], [-4.13, 6.71, 35.55], [-6.13, 9.27, 35.55], [-7.34, 5.77, 35.56], [-7.61, 11.1, 34.59], [-2.65, 4.89, 34.6], [-6.34, 8.59, 33.36], [-3.92, 7.4, 33.36], [-2.42, 5.66, 32.36], [-7.89, 10.4, 32.44], [-5.11, 8.02, 32.4], [-4.45, 9.34, 31.65], [-5.68, 6.83, 31.4], [-2.22, 5.92, 29.41], [-8.16, 10.34, 30.1], [-4.43, 9.6, 29.4], [-6.42, 6.07, 28.79], [-8.07, 8.87, 29.37], [-6.48, 8.49, 29.14], [-3.61, 8.04, 27.95]], "relaxed_positions_A": [[-6.65, 11.08, 6.86], [-8.87, 8.87, 6.97], [-8.87, 11.09, 9.06], [-6.66, 8.87, 9.06], [-6.65, 11.08, 9.04], [-6.65, 11.08, 11.26], [-8.87, 8.87, 11.27], [-8.87, 11.08, 13.47], [-6.65, 8.87, 13.47], [-6.65, 11.08, 13.47], [-6.65, 11.08, 15.69], [-8.87, 8.87, 15.69], [-8.87, 11.08, 17.91], [-6.65, 8.87, 17.91], [-6.65, 11.08, 17.91], [-6.65, 11.08, 20.12], [-8.87, 8.87, 20.12], [-8.87, 11.08, 22.34], [-6.65, 8.87, 22.34], [-6.65, 11.08, 22.34], [-6.76, 11.13, 24.63], [-8.83, 8.89, 24.46], [-8.79, 11.25, 27.23], [-6.32, 8.9, 26.92], [-6.55, 11.22, 26.94], [-2.22, 6.65, 6.86], [-4.44, 4.43, 6.97], [-4.43, 6.65, 9.06], [-2.23, 4.43, 9.06], [-2.22, 6.65, 9.04], [-2.22, 6.64, 11.26], [-4.44, 4.44, 11.27], [-4.43, 6.65, 13.47], [-2.22, 4.43, 13.47], [-2.22, 6.65, 13.47], [-2.22, 6.65, 15.69], [-4.43, 4.43, 15.69], [-4.43, 6.65, 17.91], [-2.22, 4.43, 17.91], [-2.22, 6.65, 17.91], [-2.22, 6.65, 20.12], [-4.43, 4.43, 20.12], [-4.43, 6.65, 22.34], [-2.22, 4.43, 22.34], [-2.22, 6.65, 22.34], [-2.24, 6.19, 24.59], [-4.54, 4.48, 24.46], [-4.41, 6.19, 26.82], [-2.54, 3.95, 27.98], [-2.14, 6.34, 27.01], [-6.65, 6.65, 6.86], [-4.44, 8.87, 6.97], [-8.87, 6.65, 9.06], [-2.23, 8.87, 9.06], [-6.65, 6.65, 9.04], [-6.65, 6.64, 11.26], [-4.44, 8.87, 11.27], [-8.87, 6.65, 13.47], [-2.22, 8.87, 13.47], [-6.65, 6.65, 13.47], [-6.65, 6.65, 15.69], [-4.43, 8.87, 15.69], [-8.87, 6.65, 17.91], [-2.22, 8.87, 17.91], [-6.65, 6.65, 17.91], [-6.65, 6.65, 20.12], [-4.43, 8.87, 20.12], [-8.87, 6.65, 22.34], [-2.22, 8.87, 22.34], [-6.65, 6.65, 22.34], [-6.58, 6.9, 24.51], [-4.51, 8.87, 24.5], [-8.79, 7.04, 26.69], [-2.39, 8.9, 26.22], [-6.59, 6.63, 26.68], [2.22, 2.22, 6.86], [4.42, 4.43, 6.97], [-0.0, 2.22, 9.06], [-11.09, 8.87, 9.06], [2.22, 2.22, 9.04], [-11.09, 11.08, 11.26], [-0.0, 0.01, 11.27], [0.0, 2.22, 13.47], [-11.08, 8.87, 13.47], [2.22, 2.22, 13.47], [2.22, 2.22, 15.69], [0.0, 0.0, 15.69], [0.0, 2.22, 17.91], [-11.08, 8.87, 17.91], [2.22, 2.22, 17.91], [2.22, 2.22, 20.12], [0.0, 0.0, 20.12], [0.0, 2.22, 22.34], [-11.08, 8.87, 22.34], [2.22, 2.22, 22.34], [-10.97, 11.16, 24.64], [-13.19, 8.84, 24.57], [-0.01, 2.55, 26.86], [-11.14, 9.06, 26.91], [2.26, 2.39, 26.96], [-2.22, 2.22, 6.86], [-0.01, 4.43, 6.97], [-0.0, 6.65, 9.06], [2.2, 4.43, 9.06], [-2.22, 2.22, 9.04], [-2.22, 2.21, 11.26], [-0.0, 4.44, 11.27], [0.0, 6.65, 13.47], [2.22, 4.43, 13.47], [-2.22, 2.22, 13.47], [-2.22, 2.22, 15.69], [0.0, 4.43, 15.69], [0.0, 6.65, 17.91], [2.22, 4.43, 17.91], [-2.22, 2.22, 17.91], [-2.22, 2.22, 20.12], [0.0, 4.43, 20.12], [0.0, 6.65, 22.34], [2.22, 4.43, 22.34], [-2.22, 2.22, 22.34], [-2.03, 2.32, 24.5], [0.01, 4.46, 24.41], [0.08, 6.56, 26.45], [2.5, 4.58, 26.9], [-2.22, 2.27, 26.6], [-2.3, 3.15, 49.1], [-0.62, 5.41, 49.1], [1.72, 5.28, 48.15], [-4.64, 3.27, 48.14], [-1.46, 4.28, 48.22], [-6.21, 4.98, 47.29], [3.29, 3.57, 47.3], [-0.46, 7.13, 45.88], [1.97, 5.85, 45.88], [3.47, 4.01, 45.02], [-6.4, 4.54, 45.02], [0.75, 6.49, 44.95], [-2.98, 3.24, 44.02], [0.05, 5.3, 44.02], [3.01, 4.56, 42.77], [-5.93, 3.98, 42.77], [-3.42, 3.73, 41.82], [0.49, 4.81, 41.82], [-2.2, 7.23, 41.83], [-0.99, 6.64, 40.86], [-1.94, 1.91, 40.87], [0.28, 4.13, 39.63], [-3.21, 4.42, 39.63], [-1.72, 2.59, 38.67], [-1.2, 5.94, 38.68], [1.49, 3.53, 38.66], [2.19, 4.72, 37.72], [-5.12, 3.82, 37.72], [-2.16, 3.08, 36.47], [-0.76, 5.46, 36.47], [1.75, 5.21, 35.51], [-4.68, 3.33, 35.52], [-1.46, 4.27, 35.53], [-6.16, 5.16, 34.56], [3.24, 3.39, 34.56], [-0.46, 7.08, 33.33], [1.97, 5.89, 33.33], [3.39, 3.78, 32.3], [-6.4, 4.4, 32.3], [0.73, 6.43, 32.39], [-3.12, 3.1, 31.3], [-0.03, 5.16, 31.64], [2.09, 4.92, 29.26], [-2.08, 8.47, 29.99], [-4.33, 4.91, 30.31], [-0.06, 5.26, 29.31], [-2.13, 7.38, 28.54], [-5.09, 3.68, 27.97], [-0.8, 2.88, 29.11], [-9.69, 10.53, 49.1], [-12.45, 8.36, 49.1], [-10.11, 8.24, 48.15], [1.27, 1.79, 48.14], [-8.85, 11.66, 48.22], [-0.3, 3.5, 47.29], [-8.53, 6.53, 47.3], [1.01, 1.22, 45.88], [-9.85, 8.81, 45.88], [-8.35, 6.97, 45.02], [-0.49, 3.06, 45.02], [-11.07, 9.44, 44.95], [-10.37, 10.63, 44.02], [-11.77, 8.26, 44.02], [-8.81, 7.51, 42.77], [-0.02, 2.5, 42.77], [-10.81, 11.12, 41.82], [-11.33, 7.77, 41.82], [-0.72, 1.32, 41.83], [0.49, 0.73, 40.86], [-9.32, 9.3, 40.87], [-7.11, 11.51, 39.63], [2.7, 2.94, 39.63], [-9.11, 9.98, 38.67], [-13.02, 8.9, 38.68], [-5.9, 10.92, 38.66], [-9.63, 7.68, 37.72], [0.79, 2.35, 37.72], [-9.55, 10.47, 36.47], [-12.58, 8.41, 36.47], [-10.07, 8.16, 35.51], [1.23, 1.86, 35.52], [-8.85, 11.66, 35.53], [-0.25, 3.68, 34.56], [-8.58, 6.34, 34.56], [1.02, 1.17, 33.33], [-9.86, 8.85, 33.33], [-8.33, 7.12, 32.43], [-0.4, 2.94, 32.34], [-11.11, 9.38, 32.35], [-10.62, 10.61, 31.34], [-11.61, 8.09, 31.45], [-8.83, 7.68, 30.25], [-0.38, 1.07, 30.96], [2.29, 2.17, 29.13], [-6.51, 11.7, 29.1], [-0.88, 1.25, 29.4], [0.1, 0.45, 28.31], [-8.75, 8.99, 27.89], [-3.78, 9.06, 49.1], [-6.53, 6.89, 49.1], [-4.2, 6.76, 48.15], [-6.11, 9.18, 48.14], [-7.37, 5.75, 48.22], [-7.69, 10.89, 47.29], [-2.62, 5.05, 47.3], [-6.38, 8.6, 45.88], [-3.94, 7.33, 45.88], [-2.44, 5.49, 45.02], [-7.88, 10.45, 45.02], [-5.16, 7.97, 44.95], [-4.46, 9.15, 44.02], [-5.86, 6.78, 44.02], [-2.9, 6.04, 42.77], [-7.41, 9.89, 42.77], [-4.9, 9.64, 41.82], [-5.42, 6.29, 41.82], [-8.11, 8.7, 41.83], [-6.9, 8.12, 40.86], [-3.41, 7.82, 40.87], [-5.63, 5.6, 39.63], [-4.68, 10.33, 39.63], [-3.2, 8.5, 38.67], [-7.11, 7.42, 38.68], [-4.42, 5.01, 38.66], [-3.72, 6.2, 37.72], [-6.6, 9.73, 37.72], [-3.64, 8.99, 36.47], [-6.67, 6.94, 36.47], [-4.16, 6.68, 35.51], [-6.15, 9.24, 35.52], [-7.37, 5.75, 35.53], [-7.64, 11.07, 34.56], [-2.67, 4.87, 34.56], [-6.37, 8.56, 33.33], [-3.95, 7.37, 33.33], [-2.43, 5.7, 32.31], [-7.88, 10.37, 32.41], [-5.14, 7.99, 32.37], [-4.49, 9.3, 31.59], [-5.7, 6.78, 31.39], [-2.25, 5.94, 29.51], [-8.23, 10.35, 30.13], [-4.47, 9.72, 29.34], [-6.39, 6.14, 28.82], [-8.08, 8.89, 29.39], [-6.48, 8.53, 29.23], [-3.62, 8.05, 28.01]], "largest_force_eV_per_A": 0.042}, "notes_on_the_results": {"warnings": ["The joined cell has rearranged, moving an atom of Na in Na₃OCl by 1.3 Å and an atom of Ag in Ag₂SeO₄ by 1.9 Å, and another search could end elsewhere.", "Alone, the slab of Ag₂SeO₄ has rearranged, moving an atom of O by 1.6 Å, much as in the joined cell. Its bare levels are that slab's, and the work is measured against it."]}, "run_times": ["structure search with the learned potential PET-MAD and D3 (272 atoms): 1,395 s on 16 vCPUs (AMD EPYC).", "r²SCAN+rVV10 potentials and edges of a bulk crystal in our DFT code, 2 runs (5 to 14 atoms): 4 to 7 s each on 16 vCPUs (AMD EPYC).", "HSE06 band edges of a bulk crystal in our DFT code, 2 runs (5 to 14 atoms): 7 to 20 s each on 16 vCPUs (AMD EPYC).", "r²SCAN+rVV10 relaxation of a slab in our DFT code, 5 runs (125 to 272 atoms): 90 to 4,049 s each on 16 vCPUs (Intel Xeon).", "r²SCAN+rVV10 single point of a slab in our DFT code, 5 runs (125 to 272 atoms): 78 to 836 s each on 16 vCPUs (Intel Xeon)."]}